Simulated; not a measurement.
{"reaction": "Co(CH2CHCH2)(CO)3 + HCOOH → Co(HCOO)(CO)3 + CH3CHCH2", "what": "Protolysis in the gas: the HCOO of HCOOH takes the place of CH2CHCH2 on Co, and that leaves with its H.", "abbreviations": {"CH2CHCH2": "allyl", "HCOO": "formate"}, "about": "One reaction of two uncharged molecules in the gas. The first is a precursor for atomic layer or chemical vapour deposition, a fragment of one or the product of its earlier exchanges, and the other a co-reactant, etchant, by-product or radical that it may meet. Such reactions run where doses overlap, and are only analogues of those on a surface. The reaction was listed by rule, so the same pair may react faster in another way, and its molecules may never have been made. Each is taken as a monomer, though some, such as BH3 and many of Al's, dimerise. Formulas show which atoms are joined, and no multiple bonds.", "method": {"program": "PySCF 2.15.1, in Gaussian basis sets with density fitting. Elements beyond Kr have scalar-relativistic core potentials, and lighter ones no relativity.", "search": "The learned potential OrbMol-v2 searched each molecule's shapes, conformers and spins. It sought the path from random guesses with the bonds half made, and by drawing the free molecules together, and followed each saddle down on both sides. Isomers of one complex are taken to interconvert freely.", "structures": "The lowest few forms of each molecule and the lowest path's saddles were relaxed in ωB97X-D3(BJ), in def2-TZVP with def2-SVP on C and H. So were that path's intermediates, and the reactants' complex and the deepest one where the potential binds them by over 34 kJ/mol, in one whole spin. That functional also gave the harmonic vibrations (by finite differences), the dipoles, the Mayer bond orders and the Hirshfeld charges, whose free atoms are spherical, spin-restricted Hartree–Fock ones.", "energies": "Single points on those structures in def2-TZVPD, with no counterpoise correction. ωB97M-V is the main method, and each molecule has the spin that is lowest in it. Open shells are unrestricted, and so is a singlet saddle, pair's complex or molecule with a partly filled d shell, where ωB97X-D3(BJ) finds that lower. Those states were tested for stability only in that functional, from which the others start. The d⁰ molecules of Cr, Ru and Os were tested too, unless a doubt says otherwise, but are taken as open shells only where all four functionals prefer that by 8 kJ/mol or more, since exact exchange favours it. Other singlet molecules are restricted and untested. r²SCAN has no exact exchange, and usually puts barriers too low. Spin–orbit coupling is left out, but for the levels of free O, OH and halogen atoms, which are from separate first-order PBE0 runs in our DFT code.", "CCSD(T)": "On restricted Hartree–Fock orbitals with a frozen core, in def2-TZVPP, plus MP2's change on going to def2-QZVPP. It isn't extrapolated to a complete basis. Transition metals' outer s and p shells, and the d shells of Ga to Br and In to I, are correlated in these valence bases with no counterpoise correction, which overbinds their saddles and complexes (by up to 26 kJ/mol, or 39%, in a few tests in MP2).", "thermal_terms": "Ideal gases at 1 bar, of rigid rotors with unscaled harmonic vibrations, each in one conformer. The entropy of modes under about 100 cm⁻¹ is damped by Grimme's formula. All the methods share these terms.", "rates": "Transition-state theory from the free reactants over each saddle, with Eckart's tunnelling. That is in series with their meeting, as hard spheres 5 Å across, and with the products' parting, by detailed balance with such a meeting (or for a single product, with its falling apart at kT/h). They're forward rates, in the limit of high pressure, with any complex in a steady state. An error of 10 kJ/mol changes one eightfold at 300 °C. The shared entropies' error can be tenfold too, and isn't in the spread."}, "known_errors": ["Against measurements on small molecules, ωB97M-V missed three of our five marks. Its reaction enthalpies are off by 7 kJ/mol on average (8%) in 27 cases with no transition metal, which passed, and by 20 (24%) in 14 with one, which missed. Its 16 rates of abstraction are off threefold on average, which passed. Its 12 other rates are off twentyfold, and their changes between like cases by 106%, which missed. The worst are its only two of transition metals: Ti(NMe2)4 with NH3 is ten million times too slow, for no known reason, and Fe(CO)4 with H2, which changes spin, 20,000 times too fast. Its 20 activation energies are off by 7 kJ/mol (42%), which missed. In that order CCSD(T), which lacks that Ti case, is off by 6%, 16%, elevenfold, eightfold and 21%. Four more cases have no calculated rate. Nearly all the rates are of silanes and germanes, and none is of Mo, W, Ru, Rh or Ir, nor of an exchange between centres, a silylation, an addition to an oxo or a transfer of O.", "In 47 random cases with a rate, most of them small, a separate search from other random starts gave one over ten times higher in 1 (2%), by 300,000 times, and over ten times lower in 2.", "DFT refines only the potential's lowest saddle for a stage, unless that fails. "], "molecules": {"Co(CH2CHCH2)(CO)3": {"spin": "singlet", "reacting_bonds": ["Co–C 1.99 Å, order 0.48; summed over that group's 3 donor atoms, 1.93"], "charges_e": ["Co -0.02"], "dipole_D": 1.75, "symmetry_number": 1}, "HCOOH": {"spin": "singlet", "reacting_bonds": ["H–O 0.97 Å, order 0.95"], "dipole_D": 1.52, "symmetry_number": 1}, "Co(HCOO)(CO)3": {"spin": "triplet", "reacting_bonds": ["Co–O 2.07 Å, order 0.44; summed over that group's 2 donor atoms, 0.77"], "charges_e": ["Co +0.12"], "dipole_D": 2.67, "symmetry_number": 1}, "CH3CHCH2": {"spin": "singlet", "reacting_bonds": ["H–C 1.10 Å, order 0.96"], "dipole_D": 0.39, "symmetry_number": 1}}, "reaction_enthalpy_at_298_K_kJ_mol": {"ωB97M-V": -46.4, "PW6B95-D3(BJ)": -38.2, "PBE0-D3(BJ)": -17.1, "r²SCAN-D4": 39.0, "CCSD(T)": 37.3, "range": "85.4 kJ/mol, 240% of their mean size", "signs": "differ"}, "of_which_zero_point_kJ_mol": -13.5, "reaction_entropy_at_298_K_J_mol_K": 64.6, "ωB97M-V_reaction_free_energy_at_1_bar_kJ_mol": {"100 °C": -70.0, "200 °C": -75.8, "300 °C": -81.6, "400 °C": -87.3}, "paths": [{"whole_spin": "singlet", "tries": 264, "path": "The lowest found. A lower one may exist.", "stages": [{"saddle_between": "the reactants' complex and the products' complex, by descents on the potential, whose saddle is like this one", "imaginary_mode_cm-1": "1361i", "enthalpy_over_the_free_reactants_at_298_K_kJ_mol": {"ωB97M-V": 116.0, "PW6B95-D3(BJ)": 113.7, "PBE0-D3(BJ)": 109.0, "r²SCAN-D4": 106.6, "range": "9.4 kJ/mol, 8% of their mean size", "signs": "agree"}, "of_which_zero_point_kJ_mol": -12.4, "entropy_at_298_K_J_mol_K": -162.9, "parting": ["Co–C 2.11 Å, order 0.63; summed over that group's 3 donor atoms, 0.78", "H–O 1.31 Å, order 0.36"], "forming": ["Co–O 2.16 Å, order 0.27; summed over that group's 2 donor atoms, 0.31", "H–C 1.34 Å, order 0.55"], "charge_on_the_first_reactants_atoms_e": 0.18, "structure_Å": "Co 0.00 0.00 0.00; C -1.12 1.46 -1.04; H -1.78 1.95 -0.32; H -0.41 2.16 -1.50; C -1.77 0.61 -1.98; H -1.22 0.41 -2.91; C -2.95 -0.11 -1.80; H -3.46 -0.47 -2.70; H -3.61 0.18 -0.97; C 0.98 -1.13 1.01; O 1.60 -1.85 1.62; C -1.42 -0.16 1.09; O -2.31 -0.16 1.81; C 1.37 1.15 -0.17; O 2.19 1.94 -0.23; O 0.11 -1.50 -1.55; C -0.68 -2.47 -1.63; H -0.28 -3.42 -2.03; O -1.90 -2.48 -1.30; H -2.39 -1.27 -1.44"}], "lowest_complexes_found": [{"what": "the products' complex", "enthalpy_over_the_free_reactants_at_298_K_kJ_mol": {"ωB97M-V": -41.6, "PW6B95-D3(BJ)": -32.5, "PBE0-D3(BJ)": -26.4, "r²SCAN-D4": -25.7, "range": "15.9 kJ/mol, 50% of their mean size", "signs": "agree"}, "entropy_at_298_K_J_mol_K": -163.6, "parting": ["Co–C 2.10 Å, order 0.57; summed over that group's 3 donor atoms, 1.16", "H–O 4.43 Å, order 0.00"], "forming": ["Co–O 1.93 Å, order 0.61; summed over that group's 2 donor atoms, 0.66", "H–C 1.10 Å, order 0.96"], "charge_on_the_first_reactants_atoms_e": 0.28}]}, {"whole_spin": "triplet", "tries": 192, "path": "The lowest found. A lower one may exist.", "stages": [{"saddle_between": "the reactants' complex and the products' complex, by descents on the potential, whose saddle is like this one", "imaginary_mode_cm-1": "875i", "enthalpy_over_the_free_reactants_at_298_K_kJ_mol": {"ωB97M-V": 62.7, "PW6B95-D3(BJ)": 67.1, "PBE0-D3(BJ)": 78.4, "r²SCAN-D4": 132.2, "range": "69.5 kJ/mol, 82% of their mean size", "signs": "agree"}, "of_which_zero_point_kJ_mol": -22.3, "entropy_at_298_K_J_mol_K": -126.3, "parting": ["Co–C 2.26 Å, order 0.29; summed over that group's 3 donor atoms, 0.95", "H–O 1.16 Å, order 0.55"], "forming": ["Co–O 2.26 Å, order 0.26; summed over that group's 2 donor atoms, 0.28", "H–C 1.56 Å, order 0.41"], "charge_on_the_first_reactants_atoms_e": 0.13, "spin_on_them": 1.94, "structure_Å": "Co 0.00 0.00 0.00; C -1.24 1.38 -1.65; H -2.23 1.63 -1.23; H -0.99 2.04 -2.48; C -1.08 -0.03 -1.98; H -0.35 -0.26 -2.77; C -1.66 -1.11 -1.37; H -1.41 -2.13 -1.69; H -2.52 -1.00 -0.70; C 0.47 -1.58 0.99; O 0.67 -2.58 1.50; C -1.52 0.55 1.22; O -2.33 0.90 1.93; C 1.68 0.08 -1.09; O 2.67 0.15 -1.64; O 1.09 1.57 1.20; C 0.95 2.73 0.79; H 1.47 3.56 1.31; O 0.25 3.10 -0.22; H -0.30 2.22 -0.73"}]}], "rates": {"whole_spin": "triplet", "°C": [100, 200, 300, 400], "log10_rate_constant_cm3_per_molecule_and_s": {"ωB97M-V": [-21.7, -19.8, -18.5, -17.6], "PW6B95-D3(BJ)": [-22.3, -20.3, -18.9, -17.9], "PBE0-D3(BJ)": [-23.9, -21.5, -19.9, -18.8], "r²SCAN-D4": [-31.4, -27.5, -24.8, -23.0], "range": [9.7, 7.7, 6.3, 5.4]}, "ωB97M-V_log10_chance_per_collision": [-12.2, -10.4, -9.2, -8.3], "ωB97M-V_limited_at_300_°C_by": "a saddle", "ωB97M-V_tunnelling_factor_at_the_highest_saddle": [1.7, 1.4, 1.2, 1.2]}, "doubts": ["Some of these results are doubtful; see the notes after them."], "notes_on_the_results": {"doubts": ["CCSD(T) is unsure for Co(CH2CHCH2)(CO)3, whose T1 diagnostic is 0.052.", "The rate is the triplet path's, which the reactants in their lowest spins can reach only by a change of spin. That crossing wasn't calculated, and can make it far slower.", "The singlet path, which the reactants enter with no crossing, gives a log10 rate constant of -25.0 at 300 °C in ωB97M-V, which is what would remain if they never crossed on the way in."]}, "run_times": ["search over shapes, conformers and spins, with the learned potential OrbMol-v2, 4 runs (5 to 15 atoms): 21 to 78 s each on 4 vCPUs (AMD EPYC, Intel Xeon).", "ωB97X-D3(BJ) relaxations and vibrations, and single points in four functionals, in PySCF (15 atoms): 2,497 s on 8 vCPUs (AMD EPYC).", "ωB97X-D3(BJ) relaxations and vibrations, and single points in four functionals, in PySCF, 2 runs (5 to 9 atoms): 63 to 117 s each on 4 vCPUs (AMD EPYC).", "ωB97X-D3(BJ) relaxations and vibrations, and single points in four functionals, in PySCF (11 atoms): 3,003 s on 16 vCPUs (Intel Xeon).", "search for a reaction's path, with the learned potential OrbMol-v2, 6 runs (20 atoms): 379 to 1,071 s each on 16 vCPUs (AMD EPYC, Intel Xeon).", "ωB97X-D3(BJ) saddle search and vibrations, and single points in four functionals, in PySCF, 2 runs (20 atoms): 1,416 to 4,007 s each on 16 vCPUs (AMD EPYC, Intel Xeon).", "ωB97X-D3(BJ) relaxation of a complex, its vibrations, and single points in four functionals, in PySCF (20 atoms): 2,887 s on 16 vCPUs (Intel Xeon).", "CCSD(T) in a triple-zeta basis, and MP2 in that and a quadruple-zeta one, in PySCF, 2 runs (11 to 15 atoms): 4,518 to 18,086 s each on 32 vCPUs (AMD EPYC).", "CCSD(T) in a triple-zeta basis, and MP2 in that and a quadruple-zeta one, in PySCF, 2 runs (5 to 9 atoms): 26 to 78 s each on 4 vCPUs (AMD EPYC, Intel Xeon)."]}